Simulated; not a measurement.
{"series": "Thermal ALD on NiAl(110) with Al(N(CH3)2)3 and then H2", "what_changes": "the metal's precursor", "about": "These values are gathered from the members' own records, and the series may have further members that aren't given here. A pair of members is compared in the methods that have both. The methods disagree on it if two put it in opposite orders, each by more than any stated margin, and it's otherwise too close to tell if one is within that margin. Signs are counted likewise. A percentage is null where the mean size is within the margin. Agreement between methods doesn't show that they're right.", "quantities": [{"quantity": "the lowest temperature at which the film grows, limited or not, in K", "methods_and_checks": ["Our own mean-field simulations of thermal ALD on one face of the film, every 25 °C from 50 to 650 °C, with rate constants from plane-wave DFT: rev-vdW-DF2's structures and vibrations, and each functional's single points. Doses are 10 Pa of the precursor for 2 s and 100 Pa of each co-reactant for 10 s. optB88-vdW is close kin to rev-vdW-DF2, and RPBE has no dispersion, which can give a molecule a false barrier to landing. The model has only the film's own surface and buries free carbon only where a quantity says so, so it can miss the decomposition that ends a real window. It assumes that by-products never return, so that an uphill cycle can run, that a dose of Si or B limits itself, and that just one layer of a compound film can react in a cycle, and mixes freely. It also assumes that H and a co-reactant's own species don't crowd the precursor's, though in DFT's layers they do. Many windows rest on that, so a note gives rev-vdW-DF2's value with shared crowding where it differs. Each cycle has its own list of steps, whose choice can change a carbon-bearing precursor's growth hundreds of times, and decide whether there is any. A full layer can jam, since a step's products need their whole size in it, which can give a false lack of growth. Growth can be very sensitive to those sizes: making one residue 7% smaller cut one cycle's a hundredfold, and giving fragments that differ only in H their own sizes, in place of one, moved some onsets by over 200 K, in several functionals alike. Growth counts as the film's where it's near its composition, the precursor doesn't go on depositing with its residues, and no one foreign solid stays favoured, with over one atom a nm² of its foreign elements on the face, through all the doses (in unlimited growth, the precursor's) of the last cycle, or of most of the last ones where they swing. One usually is after some dose, so a real film may be impure. Growth doesn't count as self-limited where a longer dose of the precursor, or of a co-reactant with Al or Zn, was found to raise the deposit steeply, to several layers. All four functionals put every checked deposition from a halide, a carbonyl or RuO4 too far uphill, by about half of its enthalpy's mean size, so a lack of growth, or etching, may be false even where they agree. This model missed our pass mark against published processes (70% of each outcome right, and temperatures within 50 K, better than guessing their median and 75% in order). So did an earlier version, whose cases guided its changes. It ran at its own doses, on flat faces, and is fitted to no case, but wasn't built blind to any. Growth counted, self-limited or not, at any temperature that the paper tried, unless one foreign solid stayed favoured. The figures are rev-vdW-DF2's. Its new cases are too few for a pass. Of 6 processes that grew the metal, it grew it in 3, but all of those are just old cases with one more dose. In 6 that grew an oxide or a nitride, it grew no metal, but nothing else either. For 7 precursors, its temperatures of decomposition were a mean 219 K from the published ones (42% of the absolute temperature; +162 K with its sign), or 120 K (23%; +40 K) if their carbon can become graphite, against 85 K for guessing their median. Many of the published ones are only upper bounds, and one is disputed. On the old cases, which are no test of the changes, it grew the metal in 19 of the 24 that did (RPBE in 4, and rev-vdW-DF2 in 2 if every adsorbate crowds every other), and wrongly in 3 of the 11 that didn't. It was off by 78 K (16%; +58 K) in 18 lowest reported temperatures of growth, against 47 K for guessing, and by 267 K (50%; +255 K) in 8 of decomposition, or 126 K (24%; +37 K) with graphite, against 86 K. Temperatures outside 50 to 650 °C count as those ends, and without graphite 9 of the 15 precursors didn't decompose below 650 °C. Most of the processes that grew the metal burn the ligands of Ru, Rh or Ir, and none confirms the model's growth from a chloride, or of a silicide or an aluminide. The model also missed our pass mark on published processes for Co, Cu, Ni, Pt, W and four nitrides, with no silicide or aluminide among them. They were listed beforehand, but the model was then changed after runs on closely related cycles, and a few weren't calculated. In rev-vdW-DF2 it grew the metal in 13 of 15 that did (7 if every adsorbate crowds every other, and 4 in RPBE), though two of those were only a Cu precursor's own decomposition. The count stayed at 13 until more of nitrogen's steps were added, which made it 14, but that came after these results had been seen, so the gain is no test. It grew the metal in just 2 of 12 more that had been set aside as poorer tests. It grew a conducting nitride in 2 of 10 that did, and only from 450 °C. Of 28 that gave an oxide, another nitride or nothing, it wrongly grew the conductor in 11 (4 with that crowding), and nothing in 14. With O₂ or O₃ as the only co-reactant, all 12 processes of Co, Cu, Ni and W really gave oxides, but it gave the metal in 7. It was off by a mean 122 K (23% of the absolute temperature; +89 K with its sign) in 11 lowest reported temperatures of growth, most of all on the nitrides, against 79 K for guessing their median. In 11 temperatures of decomposition, many only bounds and none on Cu or Ni, it was off by 264 K (51%; +264 K), or 135 K (26%; +84 K) with graphite, against 66 K. Those figures count as 650 °C the 2 that didn't grow below that, and the 7 that didn't decompose (1 with graphite)."], "members": [{"member": "Ni(CH2CHCH2)2", "note": "None up to 923 K in rev-vdW-DF2, optB88-vdW and RPBE. How much of it would form wasn't calculated. Any metal from the precursor by itself grows at this compound face's rates, though it would soon cover the face, so such growth may be false. The precursor's carbon has no sink in the model's main runs, so any that stays shuts the face, and limits the growth by assumption. A lack of deposition by the precursor alone, or a window's upper end, is therefore no sign that it's stable. In the other limit, if its carbon can also become graphite with no barrier, which may be too easy, the precursor alone first goes on depositing at 150 °C in rev-vdW-DF2. Only bare C atoms and chains become graphite, so any other fragments can jam the face, and delay that by over 100 K. At 375 to 400 °C in rev-vdW-DF2; 375 to 400 °C in optB88-vdW the cycles don't settle, but swing, and their mean is given. Such swings need the model's uniform layer, and may not be real. In rev-vdW-DF2 at 250 to 275 and 325 to 400 °C a dose converts or removes nearly all of the main solid in the one layer within reach, so with a deeper reach it might go on."}, {"member": "Ni(CH2CHCH2)Cp", "note": "None up to 923 K in rev-vdW-DF2, r²SCAN+rVV10, optB88-vdW and RPBE. The precursor's carbon has no sink in the model's main runs, so any that stays shuts the face, and limits the growth by assumption. A lack of deposition by the precursor alone, or a window's upper end, is therefore no sign that it's stable. In the other limit, if its carbon can also become graphite with no barrier, which may be too easy, the precursor alone first goes on depositing at 400 °C in rev-vdW-DF2. Only bare C atoms and chains become graphite, so any other fragments can jam the face, and delay that by over 100 K. Growth counts as self-limited at 525 to 600 °C in r²SCAN+rVV10, but may not be saturated, since at up to 100 K less the deposit rises steeply with a longer dose. At 200 °C in r²SCAN+rVV10 the cycles don't settle, but swing, and their mean is given. Such swings need the model's uniform layer, and may not be real."}, {"member": "Ni(CO)4", "note": "None up to 923 K in rev-vdW-DF2, r²SCAN+rVV10, optB88-vdW and RPBE. The cycles already deposit from 723 K in rev-vdW-DF2 (solid Al2O3) and 723 K in optB88-vdW (solid Al2O3), and only the favouring of that solid keeps this from counting. How much of it would form wasn't calculated. Any metal from the precursor by itself grows at this compound face's rates, though it would soon cover the face, so such growth may be false. The precursor's carbon has no sink in the model's main runs, so any that stays shuts the face, and limits the growth by assumption. A lack of deposition by the precursor alone, or a window's upper end, is therefore no sign that it's stable. In the other limit, if its carbon can also become graphite with no barrier, which may be too easy, the precursor alone first goes on depositing at 50 °C in rev-vdW-DF2. Only bare C atoms and chains become graphite, so any other fragments can jam the face, and delay that by over 100 K."}, {"member": "Ni(EtCp)2", "note": "None up to 923 K in rev-vdW-DF2, r²SCAN+rVV10, optB88-vdW and RPBE. Any metal from the precursor by itself grows at this compound face's rates, though it would soon cover the face, so such growth may be false. The precursor's carbon has no sink in the model's main runs, so any that stays shuts the face, and limits the growth by assumption. A lack of deposition by the precursor alone, or a window's upper end, is therefore no sign that it's stable. In the other limit, if its carbon can also become graphite with no barrier, which may be too easy, the precursor alone first goes on depositing at 225 °C in rev-vdW-DF2. Only bare C atoms and chains become graphite, so any other fragments can jam the face, and delay that by over 100 K. At 350 °C in rev-vdW-DF2 the cycles don't settle, but swing, and their mean is given. Such swings need the model's uniform layer, and may not be real."}, {"member": "Ni(Me-amd)2", "note": "None up to 923 K in rev-vdW-DF2, r²SCAN+rVV10 and optB88-vdW. How much of it would form wasn't calculated. Any metal from the precursor by itself grows at this compound face's rates, though it would soon cover the face, so such growth may be false. As the precursor lands, a ligand already lets go of much of its hold on the metal, so its binding includes that, and its first barriers aren't those of the whole molecule. Whether a search finds such a form is partly chance, and can make similar precursors' binding differ by over 2 eV. The precursor's carbon has no sink in the model's main runs, so any that stays shuts the face, and limits the growth by assumption. A lack of deposition by the precursor alone, or a window's upper end, is therefore no sign that it's stable. In the other limit, if its carbon can also become graphite with no barrier, which may be too easy, the precursor alone first goes on depositing at 75 °C in rev-vdW-DF2. Only bare C atoms and chains become graphite, so any other fragments can jam the face, and delay that by over 100 K. At 300 °C in r²SCAN+rVV10 the cycles don't settle, but swing, and their mean is given. Such swings need the model's uniform layer, and may not be real. In rev-vdW-DF2 at 350 to 400 °C a dose converts or removes nearly all of the main solid in the one layer within reach, so with a deeper reach it might go on.", "RPBE": 673.0}, {"member": "Ni(PF3)4", "note": "None up to 923 K in rev-vdW-DF2, r²SCAN+rVV10, optB88-vdW and RPBE."}, {"member": "Ni(acac)2", "note": "None up to 923 K in rev-vdW-DF2, r²SCAN+rVV10, optB88-vdW and RPBE. The cycles already deposit from 598 K in rev-vdW-DF2 (solid Al2O3), 723 K in r²SCAN+rVV10 (solid Al2O3) and 673 K in optB88-vdW (solid Al2O3), and only the favouring of that solid keeps this from counting. How much of it would form wasn't calculated. The precursor's carbon has no sink in the model's main runs, so any that stays shuts the face, and limits the growth by assumption. A lack of deposition by the precursor alone, or a window's upper end, is therefore no sign that it's stable. In the other limit, if its carbon can also become graphite with no barrier, which may be too easy, the precursor alone still stops up to 650 °C in rev-vdW-DF2. Other residues, or fragments that don't reach bare C, can still shut the face, so that is no sign of stability either. Near or below the simulated amounts of O*, DFT's layers rebuild the face or react, so their saturation is unsure, and a real face may go on reacting."}, {"member": "Ni(dmap)2", "note": "None up to 923 K in rev-vdW-DF2, r²SCAN+rVV10, optB88-vdW and RPBE. How much of it would form wasn't calculated. Any metal from the precursor by itself grows at this compound face's rates, though it would soon cover the face, so such growth may be false. The precursor's carbon has no sink in the model's main runs, so any that stays shuts the face, and limits the growth by assumption. A lack of deposition by the precursor alone, or a window's upper end, is therefore no sign that it's stable. In the other limit, if its carbon can also become graphite with no barrier, which may be too easy, the precursor alone first goes on depositing at 75 °C in rev-vdW-DF2. Only bare C atoms and chains become graphite, so any other fragments can jam the face, and delay that by over 100 K. Growth counts as self-limited at 450 °C in r²SCAN+rVV10, but may not be saturated, since at up to 100 K less the deposit rises steeply with a longer dose. In rev-vdW-DF2 at 200 to 275, 325 to 350 and 400 °C a dose converts or removes nearly all of the main solid in the one layer within reach, so with a deeper reach it might go on. Near or below the simulated amounts of O*, DFT's layers rebuild the face or react, so their saturation is unsure, and a real face may go on reacting."}, {"member": "Ni(iPr-amd)2", "note": "None up to 923 K in rev-vdW-DF2, optB88-vdW and RPBE. As the precursor lands, a ligand already lets go of much of its hold on the metal, so its binding includes that, and its first barriers aren't those of the whole molecule. Whether a search finds such a form is partly chance, and can make similar precursors' binding differ by over 2 eV. The precursor's carbon has no sink in the model's main runs, so any that stays shuts the face, and limits the growth by assumption. A lack of deposition by the precursor alone, or a window's upper end, is therefore no sign that it's stable. In the other limit, if its carbon can also become graphite with no barrier, which may be too easy, the precursor alone first goes on depositing at 450 °C in rev-vdW-DF2. Only bare C atoms and chains become graphite, so any other fragments can jam the face, and delay that by over 100 K. At 300 to 350 °C in optB88-vdW the cycles don't settle, but swing, and their mean is given. Such swings need the model's uniform layer, and may not be real. In rev-vdW-DF2 at 300 to 400 °C a dose converts or removes nearly all of the main solid in the one layer within reach, so with a deeper reach it might go on.", "r²SCAN+rVV10": 648.0}, {"member": "Ni(iPr-dad)2", "note": "None up to 923 K in rev-vdW-DF2 and RPBE. With shared crowding, 673 K. The cycles already deposit from 723 K in optB88-vdW (solid AlN), and only the favouring of that solid keeps this from counting. How much of it would form wasn't calculated. The precursor's carbon has no sink in the model's main runs, so any that stays shuts the face, and limits the growth by assumption. A lack of deposition by the precursor alone, or a window's upper end, is therefore no sign that it's stable. In the other limit, if its carbon can also become graphite with no barrier, which may be too easy, the precursor alone first goes on depositing at 500 °C in rev-vdW-DF2. Only bare C atoms and chains become graphite, so any other fragments can jam the face, and delay that by over 100 K. In rev-vdW-DF2 at 375 °C a dose converts or removes nearly all of the main solid in the one layer within reach, so with a deeper reach it might go on.", "r²SCAN+rVV10": 673.0, "optB88-vdW": 748.0}, {"member": "Ni(tmeda)Cl2", "note": "None up to 923 K in rev-vdW-DF2, r²SCAN+rVV10, optB88-vdW and RPBE. How much of it would form wasn't calculated. The precursor's carbon has no sink in the model's main runs, so any that stays shuts the face, and limits the growth by assumption. A lack of deposition by the precursor alone, or a window's upper end, is therefore no sign that it's stable. In the other limit, if its carbon can also become graphite with no barrier, which may be too easy, the precursor alone first goes on depositing at 425 °C in rev-vdW-DF2. Only bare C atoms and chains become graphite, so any other fragments can jam the face, and delay that by over 100 K. Each functional takes free Ni(tmeda)Cl2 at its own lowest spin, with 0 unpaired electrons in rev-vdW-DF2, but 2 in r²SCAN+rVV10 and 2 in RPBE. On the face they all began from rev-vdW-DF2's spin, so one that favours another may bind it too weakly, by up to several tenths of an eV. At 375 °C in r²SCAN+rVV10; 325 to 350 °C in optB88-vdW the cycles don't settle, but swing, and their mean is given. Such swings need the model's uniform layer, and may not be real. In rev-vdW-DF2 at 350 to 400 °C a dose converts or removes nearly all of the main solid in the one layer within reach, so with a deeper reach it might go on."}, {"member": "NiCl2", "note": "None up to 923 K in rev-vdW-DF2 and optB88-vdW. How much of it would form wasn't calculated. For this halide the functionals may err downhill. rev-vdW-DF2's enthalpy of NiCl2(g) → Ni(s) + Cl2(g) at 25 °C is 0.29 eV, 63% under CCSD(T)'s 0.78 (which uses the metal's measured sublimation), and optB88-vdW's is near it. So their growth, above all by the precursor alone, may be false or begin too cold. Any metal from the precursor by itself grows at this compound face's rates, though it would soon cover the face, so such growth may be false. In rev-vdW-DF2 NiCl2's dose is over 10,000 times its vapour pressure at 50 to 275 °C, so it would probably just condense there. The model doesn't let it, so any growth there may be false. At 125 and 175 to 200 °C in r²SCAN+rVV10; 100 °C in optB88-vdW the cycles don't settle, but swing, and their mean is given. Such swings need the model's uniform layer, and may not be real. In rev-vdW-DF2 at 150 and 200 to 400 °C a dose converts or removes nearly all of the main solid in the one layer within reach, so with a deeper reach it might go on.", "RPBE": 723.0}, {"member": "NiCp(NO)", "note": "None up to 923 K in rev-vdW-DF2, r²SCAN+rVV10, optB88-vdW and RPBE. The cycles already deposit from 723 K in rev-vdW-DF2 (solid Al2O3) and 848 K in optB88-vdW (solid Al2O3), and only the favouring of that solid keeps this from counting. How much of it would form wasn't calculated. The precursor's carbon has no sink in the model's main runs, so any that stays shuts the face, and limits the growth by assumption. A lack of deposition by the precursor alone, or a window's upper end, is therefore no sign that it's stable. In the other limit, if its carbon can also become graphite with no barrier, which may be too easy, the precursor alone still stops up to 650 °C in rev-vdW-DF2. Other residues, or fragments that don't reach bare C, can still shut the face, so that is no sign of stability either. Near or below the simulated amounts of O*, DFT's layers rebuild the face or react, so their saturation is unsure, and a real face may go on reacting."}]}, {"quantity": "the lowest temperature at which the precursor by itself goes on depositing its metal, or a carbide, nitride, oxide or phosphide of it, in K", "methods_and_checks": ["Our own mean-field simulations of thermal ALD on one face of the film, every 25 °C from 50 to 650 °C, with rate constants from plane-wave DFT: rev-vdW-DF2's structures and vibrations, and each functional's single points. Doses are 10 Pa of the precursor for 2 s and 100 Pa of each co-reactant for 10 s. optB88-vdW is close kin to rev-vdW-DF2, and RPBE has no dispersion, which can give a molecule a false barrier to landing. The model has only the film's own surface and buries free carbon only where a quantity says so, so it can miss the decomposition that ends a real window. It assumes that by-products never return, so that an uphill cycle can run, that a dose of Si or B limits itself, and that just one layer of a compound film can react in a cycle, and mixes freely. It also assumes that H and a co-reactant's own species don't crowd the precursor's, though in DFT's layers they do. Many windows rest on that, so a note gives rev-vdW-DF2's value with shared crowding where it differs. Each cycle has its own list of steps, whose choice can change a carbon-bearing precursor's growth hundreds of times, and decide whether there is any. A full layer can jam, since a step's products need their whole size in it, which can give a false lack of growth. Growth can be very sensitive to those sizes: making one residue 7% smaller cut one cycle's a hundredfold, and giving fragments that differ only in H their own sizes, in place of one, moved some onsets by over 200 K, in several functionals alike. Growth counts as the film's where it's near its composition, the precursor doesn't go on depositing with its residues, and no one foreign solid stays favoured, with over one atom a nm² of its foreign elements on the face, through all the doses (in unlimited growth, the precursor's) of the last cycle, or of most of the last ones where they swing. One usually is after some dose, so a real film may be impure. Growth doesn't count as self-limited where a longer dose of the precursor, or of a co-reactant with Al or Zn, was found to raise the deposit steeply, to several layers. All four functionals put every checked deposition from a halide, a carbonyl or RuO4 too far uphill, by about half of its enthalpy's mean size, so a lack of growth, or etching, may be false even where they agree. This model missed our pass mark against published processes (70% of each outcome right, and temperatures within 50 K, better than guessing their median and 75% in order). So did an earlier version, whose cases guided its changes. It ran at its own doses, on flat faces, and is fitted to no case, but wasn't built blind to any. Growth counted, self-limited or not, at any temperature that the paper tried, unless one foreign solid stayed favoured. The figures are rev-vdW-DF2's. Its new cases are too few for a pass. Of 6 processes that grew the metal, it grew it in 3, but all of those are just old cases with one more dose. In 6 that grew an oxide or a nitride, it grew no metal, but nothing else either. For 7 precursors, its temperatures of decomposition were a mean 219 K from the published ones (42% of the absolute temperature; +162 K with its sign), or 120 K (23%; +40 K) if their carbon can become graphite, against 85 K for guessing their median. Many of the published ones are only upper bounds, and one is disputed. On the old cases, which are no test of the changes, it grew the metal in 19 of the 24 that did (RPBE in 4, and rev-vdW-DF2 in 2 if every adsorbate crowds every other), and wrongly in 3 of the 11 that didn't. It was off by 78 K (16%; +58 K) in 18 lowest reported temperatures of growth, against 47 K for guessing, and by 267 K (50%; +255 K) in 8 of decomposition, or 126 K (24%; +37 K) with graphite, against 86 K. Temperatures outside 50 to 650 °C count as those ends, and without graphite 9 of the 15 precursors didn't decompose below 650 °C. Most of the processes that grew the metal burn the ligands of Ru, Rh or Ir, and none confirms the model's growth from a chloride, or of a silicide or an aluminide. The model also missed our pass mark on published processes for Co, Cu, Ni, Pt, W and four nitrides, with no silicide or aluminide among them. They were listed beforehand, but the model was then changed after runs on closely related cycles, and a few weren't calculated. In rev-vdW-DF2 it grew the metal in 13 of 15 that did (7 if every adsorbate crowds every other, and 4 in RPBE), though two of those were only a Cu precursor's own decomposition. The count stayed at 13 until more of nitrogen's steps were added, which made it 14, but that came after these results had been seen, so the gain is no test. It grew the metal in just 2 of 12 more that had been set aside as poorer tests. It grew a conducting nitride in 2 of 10 that did, and only from 450 °C. Of 28 that gave an oxide, another nitride or nothing, it wrongly grew the conductor in 11 (4 with that crowding), and nothing in 14. With O₂ or O₃ as the only co-reactant, all 12 processes of Co, Cu, Ni and W really gave oxides, but it gave the metal in 7. It was off by a mean 122 K (23% of the absolute temperature; +89 K with its sign) in 11 lowest reported temperatures of growth, most of all on the nitrides, against 79 K for guessing their median. In 11 temperatures of decomposition, many only bounds and none on Cu or Ni, it was off by 264 K (51%; +264 K), or 135 K (26%; +84 K) with graphite, against 66 K. Those figures count as 650 °C the 2 that didn't grow below that, and the 7 that didn't decompose (1 with graphite)."], "members": [{"member": "Ni(CH2CHCH2)2", "note": "No temperature can be given in r²SCAN+rVV10 and RPBE. With shared crowding, 498 K. Any metal from the precursor by itself grows at this compound face's rates, though it would soon cover the face, so such growth may be false. The precursor's carbon has no sink in the model's main runs, so any that stays shuts the face, and limits the growth by assumption. A lack of deposition by the precursor alone, or a window's upper end, is therefore no sign that it's stable. In the other limit, if its carbon can also become graphite with no barrier, which may be too easy, the precursor alone first goes on depositing at 150 °C in rev-vdW-DF2. Only bare C atoms and chains become graphite, so any other fragments can jam the face, and delay that by over 100 K.", "rev-vdW-DF2": 548.0, "optB88-vdW": 548.0}, {"member": "Ni(CH2CHCH2)Cp", "note": "No temperature can be given in rev-vdW-DF2, r²SCAN+rVV10, optB88-vdW and RPBE. The precursor's carbon has no sink in the model's main runs, so any that stays shuts the face, and limits the growth by assumption. A lack of deposition by the precursor alone, or a window's upper end, is therefore no sign that it's stable. In the other limit, if its carbon can also become graphite with no barrier, which may be too easy, the precursor alone first goes on depositing at 400 °C in rev-vdW-DF2. Only bare C atoms and chains become graphite, so any other fragments can jam the face, and delay that by over 100 K."}, {"member": "Ni(CO)4", "note": "Perhaps lower in rev-vdW-DF2, optB88-vdW and RPBE. With shared crowding, 348 K. Any metal from the precursor by itself grows at this compound face's rates, though it would soon cover the face, so such growth may be false. The precursor's carbon has no sink in the model's main runs, so any that stays shuts the face, and limits the growth by assumption. A lack of deposition by the precursor alone, or a window's upper end, is therefore no sign that it's stable. In the other limit, if its carbon can also become graphite with no barrier, which may be too easy, the precursor alone first goes on depositing at 50 °C in rev-vdW-DF2. Only bare C atoms and chains become graphite, so any other fragments can jam the face, and delay that by over 100 K.", "rev-vdW-DF2": 323.0, "r²SCAN+rVV10": 348.0, "optB88-vdW": 323.0, "RPBE": 323.0}, {"member": "Ni(EtCp)2", "note": "No temperature can be given in RPBE. Any metal from the precursor by itself grows at this compound face's rates, though it would soon cover the face, so such growth may be false. The precursor's carbon has no sink in the model's main runs, so any that stays shuts the face, and limits the growth by assumption. A lack of deposition by the precursor alone, or a window's upper end, is therefore no sign that it's stable. In the other limit, if its carbon can also become graphite with no barrier, which may be too easy, the precursor alone first goes on depositing at 225 °C in rev-vdW-DF2. Only bare C atoms and chains become graphite, so any other fragments can jam the face, and delay that by over 100 K.", "rev-vdW-DF2": 498.0, "r²SCAN+rVV10": 773.0, "optB88-vdW": 523.0}, {"member": "Ni(Me-amd)2", "note": "With shared crowding, 398 K. Any metal from the precursor by itself grows at this compound face's rates, though it would soon cover the face, so such growth may be false. As the precursor lands, a ligand already lets go of much of its hold on the metal, so its binding includes that, and its first barriers aren't those of the whole molecule. Whether a search finds such a form is partly chance, and can make similar precursors' binding differ by over 2 eV. The precursor's carbon has no sink in the model's main runs, so any that stays shuts the face, and limits the growth by assumption. A lack of deposition by the precursor alone, or a window's upper end, is therefore no sign that it's stable. In the other limit, if its carbon can also become graphite with no barrier, which may be too easy, the precursor alone first goes on depositing at 75 °C in rev-vdW-DF2. Only bare C atoms and chains become graphite, so any other fragments can jam the face, and delay that by over 100 K.", "rev-vdW-DF2": 348.0, "r²SCAN+rVV10": 598.0, "optB88-vdW": 398.0}, {"member": "Ni(PF3)4", "note": "None up to 923 K in rev-vdW-DF2, r²SCAN+rVV10, optB88-vdW and RPBE."}, {"member": "Ni(acac)2", "note": "No temperature can be given in rev-vdW-DF2, r²SCAN+rVV10, optB88-vdW and RPBE. The precursor's carbon has no sink in the model's main runs, so any that stays shuts the face, and limits the growth by assumption. A lack of deposition by the precursor alone, or a window's upper end, is therefore no sign that it's stable. In the other limit, if its carbon can also become graphite with no barrier, which may be too easy, the precursor alone still stops up to 650 °C in rev-vdW-DF2. Other residues, or fragments that don't reach bare C, can still shut the face, so that is no sign of stability either. Near or below the simulated amounts of O*, DFT's layers rebuild the face or react, so their saturation is unsure, and a real face may go on reacting."}, {"member": "Ni(dmap)2", "note": "No temperature can be given in RPBE. With shared crowding, 398 K. Any metal from the precursor by itself grows at this compound face's rates, though it would soon cover the face, so such growth may be false. The precursor's carbon has no sink in the model's main runs, so any that stays shuts the face, and limits the growth by assumption. A lack of deposition by the precursor alone, or a window's upper end, is therefore no sign that it's stable. In the other limit, if its carbon can also become graphite with no barrier, which may be too easy, the precursor alone first goes on depositing at 75 °C in rev-vdW-DF2. Only bare C atoms and chains become graphite, so any other fragments can jam the face, and delay that by over 100 K. Near or below the simulated amounts of O*, DFT's layers rebuild the face or react, so their saturation is unsure, and a real face may go on reacting.", "rev-vdW-DF2": 348.0, "optB88-vdW": 398.0}, {"member": "Ni(iPr-amd)2", "note": "No temperature can be given in rev-vdW-DF2, r²SCAN+rVV10, optB88-vdW and RPBE. With shared crowding, 723 K. As the precursor lands, a ligand already lets go of much of its hold on the metal, so its binding includes that, and its first barriers aren't those of the whole molecule. Whether a search finds such a form is partly chance, and can make similar precursors' binding differ by over 2 eV. The precursor's carbon has no sink in the model's main runs, so any that stays shuts the face, and limits the growth by assumption. A lack of deposition by the precursor alone, or a window's upper end, is therefore no sign that it's stable. In the other limit, if its carbon can also become graphite with no barrier, which may be too easy, the precursor alone first goes on depositing at 450 °C in rev-vdW-DF2. Only bare C atoms and chains become graphite, so any other fragments can jam the face, and delay that by over 100 K."}, {"member": "Ni(iPr-dad)2", "note": "No temperature can be given in rev-vdW-DF2, r²SCAN+rVV10, optB88-vdW and RPBE. The precursor's carbon has no sink in the model's main runs, so any that stays shuts the face, and limits the growth by assumption. A lack of deposition by the precursor alone, or a window's upper end, is therefore no sign that it's stable. In the other limit, if its carbon can also become graphite with no barrier, which may be too easy, the precursor alone first goes on depositing at 500 °C in rev-vdW-DF2. Only bare C atoms and chains become graphite, so any other fragments can jam the face, and delay that by over 100 K."}, {"member": "Ni(tmeda)Cl2", "note": "No temperature can be given in rev-vdW-DF2, r²SCAN+rVV10, optB88-vdW and RPBE. With shared crowding, 798 K. The precursor's carbon has no sink in the model's main runs, so any that stays shuts the face, and limits the growth by assumption. A lack of deposition by the precursor alone, or a window's upper end, is therefore no sign that it's stable. In the other limit, if its carbon can also become graphite with no barrier, which may be too easy, the precursor alone first goes on depositing at 425 °C in rev-vdW-DF2. Only bare C atoms and chains become graphite, so any other fragments can jam the face, and delay that by over 100 K. Each functional takes free Ni(tmeda)Cl2 at its own lowest spin, with 0 unpaired electrons in rev-vdW-DF2, but 2 in r²SCAN+rVV10 and 2 in RPBE. On the face they all began from rev-vdW-DF2's spin, so one that favours another may bind it too weakly, by up to several tenths of an eV."}, {"member": "NiCl2", "note": "For this halide the functionals may err downhill. rev-vdW-DF2's enthalpy of NiCl2(g) → Ni(s) + Cl2(g) at 25 °C is 0.29 eV, 63% under CCSD(T)'s 0.78 (which uses the metal's measured sublimation), and optB88-vdW's is near it. So their growth, above all by the precursor alone, may be false or begin too cold. Any metal from the precursor by itself grows at this compound face's rates, though it would soon cover the face, so such growth may be false. In rev-vdW-DF2 NiCl2's dose is over 10,000 times its vapour pressure at 50 to 275 °C, so it would probably just condense there. The model doesn't let it, so any growth there may be false.", "rev-vdW-DF2": 623.0, "r²SCAN+rVV10": 923.0, "optB88-vdW": 648.0, "RPBE": 923.0}, {"member": "NiCp(NO)", "note": "No temperature can be given in rev-vdW-DF2, r²SCAN+rVV10, optB88-vdW and RPBE. The precursor's carbon has no sink in the model's main runs, so any that stays shuts the face, and limits the growth by assumption. A lack of deposition by the precursor alone, or a window's upper end, is therefore no sign that it's stable. In the other limit, if its carbon can also become graphite with no barrier, which may be too easy, the precursor alone still stops up to 650 °C in rev-vdW-DF2. Other residues, or fragments that don't reach bare C, can still shut the face, so that is no sign of stability either. Near or below the simulated amounts of O*, DFT's layers rebuild the face or react, so their saturation is unsure, and a real face may go on reacting."}]}, {"quantity": "the lowest temperature at which one dose of the precursor by itself leaves a C atom a nm² in broken ligands, in K", "methods_and_checks": ["Our own mean-field simulations of thermal ALD on one face of the film, every 25 °C from 50 to 650 °C, with rate constants from plane-wave DFT: rev-vdW-DF2's structures and vibrations, and each functional's single points. Doses are 10 Pa of the precursor for 2 s and 100 Pa of each co-reactant for 10 s. optB88-vdW is close kin to rev-vdW-DF2, and RPBE has no dispersion, which can give a molecule a false barrier to landing. The model has only the film's own surface and buries free carbon only where a quantity says so, so it can miss the decomposition that ends a real window. It assumes that by-products never return, so that an uphill cycle can run, that a dose of Si or B limits itself, and that just one layer of a compound film can react in a cycle, and mixes freely. It also assumes that H and a co-reactant's own species don't crowd the precursor's, though in DFT's layers they do. Many windows rest on that, so a note gives rev-vdW-DF2's value with shared crowding where it differs. Each cycle has its own list of steps, whose choice can change a carbon-bearing precursor's growth hundreds of times, and decide whether there is any. A full layer can jam, since a step's products need their whole size in it, which can give a false lack of growth. Growth can be very sensitive to those sizes: making one residue 7% smaller cut one cycle's a hundredfold, and giving fragments that differ only in H their own sizes, in place of one, moved some onsets by over 200 K, in several functionals alike. Growth counts as the film's where it's near its composition, the precursor doesn't go on depositing with its residues, and no one foreign solid stays favoured, with over one atom a nm² of its foreign elements on the face, through all the doses (in unlimited growth, the precursor's) of the last cycle, or of most of the last ones where they swing. One usually is after some dose, so a real film may be impure. Growth doesn't count as self-limited where a longer dose of the precursor, or of a co-reactant with Al or Zn, was found to raise the deposit steeply, to several layers. All four functionals put every checked deposition from a halide, a carbonyl or RuO4 too far uphill, by about half of its enthalpy's mean size, so a lack of growth, or etching, may be false even where they agree. This model missed our pass mark against published processes (70% of each outcome right, and temperatures within 50 K, better than guessing their median and 75% in order). So did an earlier version, whose cases guided its changes. It ran at its own doses, on flat faces, and is fitted to no case, but wasn't built blind to any. Growth counted, self-limited or not, at any temperature that the paper tried, unless one foreign solid stayed favoured. The figures are rev-vdW-DF2's. Its new cases are too few for a pass. Of 6 processes that grew the metal, it grew it in 3, but all of those are just old cases with one more dose. In 6 that grew an oxide or a nitride, it grew no metal, but nothing else either. For 7 precursors, its temperatures of decomposition were a mean 219 K from the published ones (42% of the absolute temperature; +162 K with its sign), or 120 K (23%; +40 K) if their carbon can become graphite, against 85 K for guessing their median. Many of the published ones are only upper bounds, and one is disputed. On the old cases, which are no test of the changes, it grew the metal in 19 of the 24 that did (RPBE in 4, and rev-vdW-DF2 in 2 if every adsorbate crowds every other), and wrongly in 3 of the 11 that didn't. It was off by 78 K (16%; +58 K) in 18 lowest reported temperatures of growth, against 47 K for guessing, and by 267 K (50%; +255 K) in 8 of decomposition, or 126 K (24%; +37 K) with graphite, against 86 K. Temperatures outside 50 to 650 °C count as those ends, and without graphite 9 of the 15 precursors didn't decompose below 650 °C. Most of the processes that grew the metal burn the ligands of Ru, Rh or Ir, and none confirms the model's growth from a chloride, or of a silicide or an aluminide. The model also missed our pass mark on published processes for Co, Cu, Ni, Pt, W and four nitrides, with no silicide or aluminide among them. They were listed beforehand, but the model was then changed after runs on closely related cycles, and a few weren't calculated. In rev-vdW-DF2 it grew the metal in 13 of 15 that did (7 if every adsorbate crowds every other, and 4 in RPBE), though two of those were only a Cu precursor's own decomposition. The count stayed at 13 until more of nitrogen's steps were added, which made it 14, but that came after these results had been seen, so the gain is no test. It grew the metal in just 2 of 12 more that had been set aside as poorer tests. It grew a conducting nitride in 2 of 10 that did, and only from 450 °C. Of 28 that gave an oxide, another nitride or nothing, it wrongly grew the conductor in 11 (4 with that crowding), and nothing in 14. With O₂ or O₃ as the only co-reactant, all 12 processes of Co, Cu, Ni and W really gave oxides, but it gave the metal in 7. It was off by a mean 122 K (23% of the absolute temperature; +89 K with its sign) in 11 lowest reported temperatures of growth, most of all on the nitrides, against 79 K for guessing their median. In 11 temperatures of decomposition, many only bounds and none on Cu or Ni, it was off by 264 K (51%; +264 K), or 135 K (26%; +84 K) with graphite, against 66 K. Those figures count as 650 °C the 2 that didn't grow below that, and the 7 that didn't decompose (1 with graphite)."], "members": [{"member": "Ni(CH2CHCH2)2", "note": "None up to 923 K in RPBE. Perhaps lower in rev-vdW-DF2, r²SCAN+rVV10 and optB88-vdW. Any metal from the precursor by itself grows at this compound face's rates, though it would soon cover the face, so such growth may be false. The precursor's carbon has no sink in the model's main runs, so any that stays shuts the face, and limits the growth by assumption. A lack of deposition by the precursor alone, or a window's upper end, is therefore no sign that it's stable. In the other limit, if its carbon can also become graphite with no barrier, which may be too easy, the precursor alone first goes on depositing at 150 °C in rev-vdW-DF2. Only bare C atoms and chains become graphite, so any other fragments can jam the face, and delay that by over 100 K.", "rev-vdW-DF2": 323.0, "r²SCAN+rVV10": 323.0, "optB88-vdW": 323.0}, {"member": "Ni(CH2CHCH2)Cp", "note": "None up to 923 K in RPBE. Perhaps lower in r²SCAN+rVV10. The precursor's carbon has no sink in the model's main runs, so any that stays shuts the face, and limits the growth by assumption. A lack of deposition by the precursor alone, or a window's upper end, is therefore no sign that it's stable. In the other limit, if its carbon can also become graphite with no barrier, which may be too easy, the precursor alone first goes on depositing at 400 °C in rev-vdW-DF2. Only bare C atoms and chains become graphite, so any other fragments can jam the face, and delay that by over 100 K.", "rev-vdW-DF2": 423.0, "r²SCAN+rVV10": 323.0}, {"member": "Ni(CO)4", "note": "None up to 923 K in RPBE. With shared crowding, none. Any metal from the precursor by itself grows at this compound face's rates, though it would soon cover the face, so such growth may be false. The precursor's carbon has no sink in the model's main runs, so any that stays shuts the face, and limits the growth by assumption. A lack of deposition by the precursor alone, or a window's upper end, is therefore no sign that it's stable. In the other limit, if its carbon can also become graphite with no barrier, which may be too easy, the precursor alone first goes on depositing at 50 °C in rev-vdW-DF2. Only bare C atoms and chains become graphite, so any other fragments can jam the face, and delay that by over 100 K.", "rev-vdW-DF2": 748.0, "r²SCAN+rVV10": 673.0, "optB88-vdW": 823.0}, {"member": "Ni(EtCp)2", "note": "None up to 923 K in rev-vdW-DF2 and RPBE. Perhaps lower in r²SCAN+rVV10. Any metal from the precursor by itself grows at this compound face's rates, though it would soon cover the face, so such growth may be false. The precursor's carbon has no sink in the model's main runs, so any that stays shuts the face, and limits the growth by assumption. A lack of deposition by the precursor alone, or a window's upper end, is therefore no sign that it's stable. In the other limit, if its carbon can also become graphite with no barrier, which may be too easy, the precursor alone first goes on depositing at 225 °C in rev-vdW-DF2. Only bare C atoms and chains become graphite, so any other fragments can jam the face, and delay that by over 100 K.", "r²SCAN+rVV10": 323.0, "optB88-vdW": 498.0}, {"member": "Ni(Me-amd)2", "note": "None up to 923 K in RPBE. Perhaps lower in r²SCAN+rVV10. With shared crowding, 398 K. Any metal from the precursor by itself grows at this compound face's rates, though it would soon cover the face, so such growth may be false. As the precursor lands, a ligand already lets go of much of its hold on the metal, so its binding includes that, and its first barriers aren't those of the whole molecule. Whether a search finds such a form is partly chance, and can make similar precursors' binding differ by over 2 eV. The precursor's carbon has no sink in the model's main runs, so any that stays shuts the face, and limits the growth by assumption. A lack of deposition by the precursor alone, or a window's upper end, is therefore no sign that it's stable. In the other limit, if its carbon can also become graphite with no barrier, which may be too easy, the precursor alone first goes on depositing at 75 °C in rev-vdW-DF2. Only bare C atoms and chains become graphite, so any other fragments can jam the face, and delay that by over 100 K.", "rev-vdW-DF2": 348.0, "r²SCAN+rVV10": 323.0, "optB88-vdW": 398.0}, {"member": "Ni(acac)2", "note": "None up to 923 K in RPBE. Perhaps lower in rev-vdW-DF2, r²SCAN+rVV10 and optB88-vdW. The precursor's carbon has no sink in the model's main runs, so any that stays shuts the face, and limits the growth by assumption. A lack of deposition by the precursor alone, or a window's upper end, is therefore no sign that it's stable. In the other limit, if its carbon can also become graphite with no barrier, which may be too easy, the precursor alone still stops up to 650 °C in rev-vdW-DF2. Other residues, or fragments that don't reach bare C, can still shut the face, so that is no sign of stability either. Near or below the simulated amounts of O*, DFT's layers rebuild the face or react, so their saturation is unsure, and a real face may go on reacting.", "rev-vdW-DF2": 323.0, "r²SCAN+rVV10": 323.0, "optB88-vdW": 323.0}, {"member": "Ni(dmap)2", "note": "None up to 923 K in RPBE. With shared crowding, 423 K. Any metal from the precursor by itself grows at this compound face's rates, though it would soon cover the face, so such growth may be false. The precursor's carbon has no sink in the model's main runs, so any that stays shuts the face, and limits the growth by assumption. A lack of deposition by the precursor alone, or a window's upper end, is therefore no sign that it's stable. In the other limit, if its carbon can also become graphite with no barrier, which may be too easy, the precursor alone first goes on depositing at 75 °C in rev-vdW-DF2. Only bare C atoms and chains become graphite, so any other fragments can jam the face, and delay that by over 100 K. Near or below the simulated amounts of O*, DFT's layers rebuild the face or react, so their saturation is unsure, and a real face may go on reacting.", "rev-vdW-DF2": 398.0, "r²SCAN+rVV10": 398.0}, {"member": "Ni(iPr-amd)2", "note": "None up to 923 K in RPBE. Perhaps lower in rev-vdW-DF2, r²SCAN+rVV10 and optB88-vdW. As the precursor lands, a ligand already lets go of much of its hold on the metal, so its binding includes that, and its first barriers aren't those of the whole molecule. Whether a search finds such a form is partly chance, and can make similar precursors' binding differ by over 2 eV. The precursor's carbon has no sink in the model's main runs, so any that stays shuts the face, and limits the growth by assumption. A lack of deposition by the precursor alone, or a window's upper end, is therefore no sign that it's stable. In the other limit, if its carbon can also become graphite with no barrier, which may be too easy, the precursor alone first goes on depositing at 450 °C in rev-vdW-DF2. Only bare C atoms and chains become graphite, so any other fragments can jam the face, and delay that by over 100 K.", "rev-vdW-DF2": 323.0, "r²SCAN+rVV10": 323.0, "optB88-vdW": 323.0}, {"member": "Ni(iPr-dad)2", "note": "None up to 923 K in RPBE. Perhaps lower in rev-vdW-DF2, r²SCAN+rVV10 and optB88-vdW. The precursor's carbon has no sink in the model's main runs, so any that stays shuts the face, and limits the growth by assumption. A lack of deposition by the precursor alone, or a window's upper end, is therefore no sign that it's stable. In the other limit, if its carbon can also become graphite with no barrier, which may be too easy, the precursor alone first goes on depositing at 500 °C in rev-vdW-DF2. Only bare C atoms and chains become graphite, so any other fragments can jam the face, and delay that by over 100 K.", "rev-vdW-DF2": 323.0, "r²SCAN+rVV10": 323.0, "optB88-vdW": 323.0}, {"member": "Ni(tmeda)Cl2", "note": "With shared crowding, 598 K. The precursor's carbon has no sink in the model's main runs, so any that stays shuts the face, and limits the growth by assumption. A lack of deposition by the precursor alone, or a window's upper end, is therefore no sign that it's stable. In the other limit, if its carbon can also become graphite with no barrier, which may be too easy, the precursor alone first goes on depositing at 425 °C in rev-vdW-DF2. Only bare C atoms and chains become graphite, so any other fragments can jam the face, and delay that by over 100 K. Each functional takes free Ni(tmeda)Cl2 at its own lowest spin, with 0 unpaired electrons in rev-vdW-DF2, but 2 in r²SCAN+rVV10 and 2 in RPBE. On the face they all began from rev-vdW-DF2's spin, so one that favours another may bind it too weakly, by up to several tenths of an eV.", "r²SCAN+rVV10": 348.0, "optB88-vdW": 648.0, "RPBE": 898.0}, {"member": "NiCp(NO)", "note": "The precursor's carbon has no sink in the model's main runs, so any that stays shuts the face, and limits the growth by assumption. A lack of deposition by the precursor alone, or a window's upper end, is therefore no sign that it's stable. In the other limit, if its carbon can also become graphite with no barrier, which may be too easy, the precursor alone still stops up to 650 °C in rev-vdW-DF2. Other residues, or fragments that don't reach bare C, can still shut the face, so that is no sign of stability either. Near or below the simulated amounts of O*, DFT's layers rebuild the face or react, so their saturation is unsure, and a real face may go on reacting.", "rev-vdW-DF2": 598.0, "r²SCAN+rVV10": 623.0, "optB88-vdW": 598.0, "RPBE": 698.0}]}, {"quantity": "the lowest temperature at which the precursor by itself goes on depositing if its carbon can also become graphite with no barrier, in K", "methods_and_checks": ["Our own mean-field simulations of thermal ALD on one face of the film, every 25 °C from 50 to 650 °C, with rate constants from plane-wave DFT: rev-vdW-DF2's structures and vibrations, and each functional's single points. Doses are 10 Pa of the precursor for 2 s and 100 Pa of each co-reactant for 10 s. optB88-vdW is close kin to rev-vdW-DF2, and RPBE has no dispersion, which can give a molecule a false barrier to landing. The model has only the film's own surface and buries free carbon only where a quantity says so, so it can miss the decomposition that ends a real window. It assumes that by-products never return, so that an uphill cycle can run, that a dose of Si or B limits itself, and that just one layer of a compound film can react in a cycle, and mixes freely. It also assumes that H and a co-reactant's own species don't crowd the precursor's, though in DFT's layers they do. Many windows rest on that, so a note gives rev-vdW-DF2's value with shared crowding where it differs. Each cycle has its own list of steps, whose choice can change a carbon-bearing precursor's growth hundreds of times, and decide whether there is any. A full layer can jam, since a step's products need their whole size in it, which can give a false lack of growth. Growth can be very sensitive to those sizes: making one residue 7% smaller cut one cycle's a hundredfold, and giving fragments that differ only in H their own sizes, in place of one, moved some onsets by over 200 K, in several functionals alike. Growth counts as the film's where it's near its composition, the precursor doesn't go on depositing with its residues, and no one foreign solid stays favoured, with over one atom a nm² of its foreign elements on the face, through all the doses (in unlimited growth, the precursor's) of the last cycle, or of most of the last ones where they swing. One usually is after some dose, so a real film may be impure. Growth doesn't count as self-limited where a longer dose of the precursor, or of a co-reactant with Al or Zn, was found to raise the deposit steeply, to several layers. All four functionals put every checked deposition from a halide, a carbonyl or RuO4 too far uphill, by about half of its enthalpy's mean size, so a lack of growth, or etching, may be false even where they agree. This model missed our pass mark against published processes (70% of each outcome right, and temperatures within 50 K, better than guessing their median and 75% in order). So did an earlier version, whose cases guided its changes. It ran at its own doses, on flat faces, and is fitted to no case, but wasn't built blind to any. Growth counted, self-limited or not, at any temperature that the paper tried, unless one foreign solid stayed favoured. The figures are rev-vdW-DF2's. Its new cases are too few for a pass. Of 6 processes that grew the metal, it grew it in 3, but all of those are just old cases with one more dose. In 6 that grew an oxide or a nitride, it grew no metal, but nothing else either. For 7 precursors, its temperatures of decomposition were a mean 219 K from the published ones (42% of the absolute temperature; +162 K with its sign), or 120 K (23%; +40 K) if their carbon can become graphite, against 85 K for guessing their median. Many of the published ones are only upper bounds, and one is disputed. On the old cases, which are no test of the changes, it grew the metal in 19 of the 24 that did (RPBE in 4, and rev-vdW-DF2 in 2 if every adsorbate crowds every other), and wrongly in 3 of the 11 that didn't. It was off by 78 K (16%; +58 K) in 18 lowest reported temperatures of growth, against 47 K for guessing, and by 267 K (50%; +255 K) in 8 of decomposition, or 126 K (24%; +37 K) with graphite, against 86 K. Temperatures outside 50 to 650 °C count as those ends, and without graphite 9 of the 15 precursors didn't decompose below 650 °C. Most of the processes that grew the metal burn the ligands of Ru, Rh or Ir, and none confirms the model's growth from a chloride, or of a silicide or an aluminide. The model also missed our pass mark on published processes for Co, Cu, Ni, Pt, W and four nitrides, with no silicide or aluminide among them. They were listed beforehand, but the model was then changed after runs on closely related cycles, and a few weren't calculated. In rev-vdW-DF2 it grew the metal in 13 of 15 that did (7 if every adsorbate crowds every other, and 4 in RPBE), though two of those were only a Cu precursor's own decomposition. The count stayed at 13 until more of nitrogen's steps were added, which made it 14, but that came after these results had been seen, so the gain is no test. It grew the metal in just 2 of 12 more that had been set aside as poorer tests. It grew a conducting nitride in 2 of 10 that did, and only from 450 °C. Of 28 that gave an oxide, another nitride or nothing, it wrongly grew the conductor in 11 (4 with that crowding), and nothing in 14. With O₂ or O₃ as the only co-reactant, all 12 processes of Co, Cu, Ni and W really gave oxides, but it gave the metal in 7. It was off by a mean 122 K (23% of the absolute temperature; +89 K with its sign) in 11 lowest reported temperatures of growth, most of all on the nitrides, against 79 K for guessing their median. In 11 temperatures of decomposition, many only bounds and none on Cu or Ni, it was off by 264 K (51%; +264 K), or 135 K (26%; +84 K) with graphite, against 66 K. Those figures count as 650 °C the 2 that didn't grow below that, and the 7 that didn't decompose (1 with graphite)."], "members": [{"member": "Ni(CH2CHCH2)2", "note": "No temperature can be given in RPBE. Any metal from the precursor by itself grows at this compound face's rates, though it would soon cover the face, so such growth may be false. The precursor's carbon has no sink in the model's main runs, so any that stays shuts the face, and limits the growth by assumption. A lack of deposition by the precursor alone, or a window's upper end, is therefore no sign that it's stable. In the other limit, if its carbon can also become graphite with no barrier, which may be too easy, the precursor alone first goes on depositing at 150 °C in rev-vdW-DF2. Only bare C atoms and chains become graphite, so any other fragments can jam the face, and delay that by over 100 K.", "rev-vdW-DF2": 423.0, "r²SCAN+rVV10": 423.0}, {"member": "Ni(CH2CHCH2)Cp", "note": "No temperature can be given in RPBE. The precursor's carbon has no sink in the model's main runs, so any that stays shuts the face, and limits the growth by assumption. A lack of deposition by the precursor alone, or a window's upper end, is therefore no sign that it's stable. In the other limit, if its carbon can also become graphite with no barrier, which may be too easy, the precursor alone first goes on depositing at 400 °C in rev-vdW-DF2. Only bare C atoms and chains become graphite, so any other fragments can jam the face, and delay that by over 100 K.", "rev-vdW-DF2": 673.0, "r²SCAN+rVV10": 648.0, "optB88-vdW": 698.0}, {"member": "Ni(CO)4", "note": "Perhaps lower in rev-vdW-DF2, optB88-vdW and RPBE. With shared crowding, 348 K. Any metal from the precursor by itself grows at this compound face's rates, though it would soon cover the face, so such growth may be false. The precursor's carbon has no sink in the model's main runs, so any that stays shuts the face, and limits the growth by assumption. A lack of deposition by the precursor alone, or a window's upper end, is therefore no sign that it's stable. In the other limit, if its carbon can also become graphite with no barrier, which may be too easy, the precursor alone first goes on depositing at 50 °C in rev-vdW-DF2. Only bare C atoms and chains become graphite, so any other fragments can jam the face, and delay that by over 100 K.", "rev-vdW-DF2": 323.0, "r²SCAN+rVV10": 348.0, "optB88-vdW": 323.0, "RPBE": 323.0}, {"member": "Ni(EtCp)2", "note": "No temperature can be given in RPBE. Any metal from the precursor by itself grows at this compound face's rates, though it would soon cover the face, so such growth may be false. The precursor's carbon has no sink in the model's main runs, so any that stays shuts the face, and limits the growth by assumption. A lack of deposition by the precursor alone, or a window's upper end, is therefore no sign that it's stable. In the other limit, if its carbon can also become graphite with no barrier, which may be too easy, the precursor alone first goes on depositing at 225 °C in rev-vdW-DF2. Only bare C atoms and chains become graphite, so any other fragments can jam the face, and delay that by over 100 K.", "rev-vdW-DF2": 498.0, "r²SCAN+rVV10": 623.0, "optB88-vdW": 523.0}, {"member": "Ni(Me-amd)2", "note": "With shared crowding, 398 K. Any metal from the precursor by itself grows at this compound face's rates, though it would soon cover the face, so such growth may be false. As the precursor lands, a ligand already lets go of much of its hold on the metal, so its binding includes that, and its first barriers aren't those of the whole molecule. Whether a search finds such a form is partly chance, and can make similar precursors' binding differ by over 2 eV. The precursor's carbon has no sink in the model's main runs, so any that stays shuts the face, and limits the growth by assumption. A lack of deposition by the precursor alone, or a window's upper end, is therefore no sign that it's stable. In the other limit, if its carbon can also become graphite with no barrier, which may be too easy, the precursor alone first goes on depositing at 75 °C in rev-vdW-DF2. Only bare C atoms and chains become graphite, so any other fragments can jam the face, and delay that by over 100 K.", "rev-vdW-DF2": 348.0, "r²SCAN+rVV10": 598.0, "optB88-vdW": 398.0}, {"member": "Ni(acac)2", "note": "No temperature can be given in rev-vdW-DF2, r²SCAN+rVV10, optB88-vdW and RPBE. The precursor's carbon has no sink in the model's main runs, so any that stays shuts the face, and limits the growth by assumption. A lack of deposition by the precursor alone, or a window's upper end, is therefore no sign that it's stable. In the other limit, if its carbon can also become graphite with no barrier, which may be too easy, the precursor alone still stops up to 650 °C in rev-vdW-DF2. Other residues, or fragments that don't reach bare C, can still shut the face, so that is no sign of stability either. Near or below the simulated amounts of O*, DFT's layers rebuild the face or react, so their saturation is unsure, and a real face may go on reacting."}, {"member": "Ni(dmap)2", "note": "No temperature can be given in RPBE. With shared crowding, 398 K. Any metal from the precursor by itself grows at this compound face's rates, though it would soon cover the face, so such growth may be false. The precursor's carbon has no sink in the model's main runs, so any that stays shuts the face, and limits the growth by assumption. A lack of deposition by the precursor alone, or a window's upper end, is therefore no sign that it's stable. In the other limit, if its carbon can also become graphite with no barrier, which may be too easy, the precursor alone first goes on depositing at 75 °C in rev-vdW-DF2. Only bare C atoms and chains become graphite, so any other fragments can jam the face, and delay that by over 100 K. Near or below the simulated amounts of O*, DFT's layers rebuild the face or react, so their saturation is unsure, and a real face may go on reacting.", "rev-vdW-DF2": 348.0, "optB88-vdW": 398.0}, {"member": "Ni(iPr-amd)2", "note": "No temperature can be given in RPBE. As the precursor lands, a ligand already lets go of much of its hold on the metal, so its binding includes that, and its first barriers aren't those of the whole molecule. Whether a search finds such a form is partly chance, and can make similar precursors' binding differ by over 2 eV. The precursor's carbon has no sink in the model's main runs, so any that stays shuts the face, and limits the growth by assumption. A lack of deposition by the precursor alone, or a window's upper end, is therefore no sign that it's stable. In the other limit, if its carbon can also become graphite with no barrier, which may be too easy, the precursor alone first goes on depositing at 450 °C in rev-vdW-DF2. Only bare C atoms and chains become graphite, so any other fragments can jam the face, and delay that by over 100 K.", "rev-vdW-DF2": 723.0, "r²SCAN+rVV10": 798.0, "optB88-vdW": 748.0}, {"member": "Ni(iPr-dad)2", "note": "No temperature can be given in RPBE. The precursor's carbon has no sink in the model's main runs, so any that stays shuts the face, and limits the growth by assumption. A lack of deposition by the precursor alone, or a window's upper end, is therefore no sign that it's stable. In the other limit, if its carbon can also become graphite with no barrier, which may be too easy, the precursor alone first goes on depositing at 500 °C in rev-vdW-DF2. Only bare C atoms and chains become graphite, so any other fragments can jam the face, and delay that by over 100 K.", "rev-vdW-DF2": 773.0, "r²SCAN+rVV10": 848.0, "optB88-vdW": 798.0}, {"member": "Ni(tmeda)Cl2", "note": "With shared crowding, 723 K. The precursor's carbon has no sink in the model's main runs, so any that stays shuts the face, and limits the growth by assumption. A lack of deposition by the precursor alone, or a window's upper end, is therefore no sign that it's stable. In the other limit, if its carbon can also become graphite with no barrier, which may be too easy, the precursor alone first goes on depositing at 425 °C in rev-vdW-DF2. Only bare C atoms and chains become graphite, so any other fragments can jam the face, and delay that by over 100 K. Each functional takes free Ni(tmeda)Cl2 at its own lowest spin, with 0 unpaired electrons in rev-vdW-DF2, but 2 in r²SCAN+rVV10 and 2 in RPBE. On the face they all began from rev-vdW-DF2's spin, so one that favours another may bind it too weakly, by up to several tenths of an eV.", "rev-vdW-DF2": 698.0, "r²SCAN+rVV10": 773.0, "optB88-vdW": 698.0, "RPBE": 873.0}, {"member": "NiCp(NO)", "note": "No temperature can be given in rev-vdW-DF2, r²SCAN+rVV10, optB88-vdW and RPBE. The precursor's carbon has no sink in the model's main runs, so any that stays shuts the face, and limits the growth by assumption. A lack of deposition by the precursor alone, or a window's upper end, is therefore no sign that it's stable. In the other limit, if its carbon can also become graphite with no barrier, which may be too easy, the precursor alone still stops up to 650 °C in rev-vdW-DF2. Other residues, or fragments that don't reach bare C, can still shut the face, so that is no sign of stability either. Near or below the simulated amounts of O*, DFT's layers rebuild the face or react, so their saturation is unsure, and a real face may go on reacting."}]}, {"quantity": "the width of the film's window of self-limited growth up to 400 °C, in K (25 for each temperature in it)", "methods_and_checks": ["Our own mean-field simulations of thermal ALD on one face of the film, every 25 °C from 50 to 650 °C, with rate constants from plane-wave DFT: rev-vdW-DF2's structures and vibrations, and each functional's single points. Doses are 10 Pa of the precursor for 2 s and 100 Pa of each co-reactant for 10 s. optB88-vdW is close kin to rev-vdW-DF2, and RPBE has no dispersion, which can give a molecule a false barrier to landing. The model has only the film's own surface and buries free carbon only where a quantity says so, so it can miss the decomposition that ends a real window. It assumes that by-products never return, so that an uphill cycle can run, that a dose of Si or B limits itself, and that just one layer of a compound film can react in a cycle, and mixes freely. It also assumes that H and a co-reactant's own species don't crowd the precursor's, though in DFT's layers they do. Many windows rest on that, so a note gives rev-vdW-DF2's value with shared crowding where it differs. Each cycle has its own list of steps, whose choice can change a carbon-bearing precursor's growth hundreds of times, and decide whether there is any. A full layer can jam, since a step's products need their whole size in it, which can give a false lack of growth. Growth can be very sensitive to those sizes: making one residue 7% smaller cut one cycle's a hundredfold, and giving fragments that differ only in H their own sizes, in place of one, moved some onsets by over 200 K, in several functionals alike. Growth counts as the film's where it's near its composition, the precursor doesn't go on depositing with its residues, and no one foreign solid stays favoured, with over one atom a nm² of its foreign elements on the face, through all the doses (in unlimited growth, the precursor's) of the last cycle, or of most of the last ones where they swing. One usually is after some dose, so a real film may be impure. Growth doesn't count as self-limited where a longer dose of the precursor, or of a co-reactant with Al or Zn, was found to raise the deposit steeply, to several layers. All four functionals put every checked deposition from a halide, a carbonyl or RuO4 too far uphill, by about half of its enthalpy's mean size, so a lack of growth, or etching, may be false even where they agree. This model missed our pass mark against published processes (70% of each outcome right, and temperatures within 50 K, better than guessing their median and 75% in order). So did an earlier version, whose cases guided its changes. It ran at its own doses, on flat faces, and is fitted to no case, but wasn't built blind to any. Growth counted, self-limited or not, at any temperature that the paper tried, unless one foreign solid stayed favoured. The figures are rev-vdW-DF2's. Its new cases are too few for a pass. Of 6 processes that grew the metal, it grew it in 3, but all of those are just old cases with one more dose. In 6 that grew an oxide or a nitride, it grew no metal, but nothing else either. For 7 precursors, its temperatures of decomposition were a mean 219 K from the published ones (42% of the absolute temperature; +162 K with its sign), or 120 K (23%; +40 K) if their carbon can become graphite, against 85 K for guessing their median. Many of the published ones are only upper bounds, and one is disputed. On the old cases, which are no test of the changes, it grew the metal in 19 of the 24 that did (RPBE in 4, and rev-vdW-DF2 in 2 if every adsorbate crowds every other), and wrongly in 3 of the 11 that didn't. It was off by 78 K (16%; +58 K) in 18 lowest reported temperatures of growth, against 47 K for guessing, and by 267 K (50%; +255 K) in 8 of decomposition, or 126 K (24%; +37 K) with graphite, against 86 K. Temperatures outside 50 to 650 °C count as those ends, and without graphite 9 of the 15 precursors didn't decompose below 650 °C. Most of the processes that grew the metal burn the ligands of Ru, Rh or Ir, and none confirms the model's growth from a chloride, or of a silicide or an aluminide. The model also missed our pass mark on published processes for Co, Cu, Ni, Pt, W and four nitrides, with no silicide or aluminide among them. They were listed beforehand, but the model was then changed after runs on closely related cycles, and a few weren't calculated. In rev-vdW-DF2 it grew the metal in 13 of 15 that did (7 if every adsorbate crowds every other, and 4 in RPBE), though two of those were only a Cu precursor's own decomposition. The count stayed at 13 until more of nitrogen's steps were added, which made it 14, but that came after these results had been seen, so the gain is no test. It grew the metal in just 2 of 12 more that had been set aside as poorer tests. It grew a conducting nitride in 2 of 10 that did, and only from 450 °C. Of 28 that gave an oxide, another nitride or nothing, it wrongly grew the conductor in 11 (4 with that crowding), and nothing in 14. With O₂ or O₃ as the only co-reactant, all 12 processes of Co, Cu, Ni and W really gave oxides, but it gave the metal in 7. It was off by a mean 122 K (23% of the absolute temperature; +89 K with its sign) in 11 lowest reported temperatures of growth, most of all on the nitrides, against 79 K for guessing their median. In 11 temperatures of decomposition, many only bounds and none on Cu or Ni, it was off by 264 K (51%; +264 K), or 135 K (26%; +84 K) with graphite, against 66 K. Those figures count as 650 °C the 2 that didn't grow below that, and the 7 that didn't decompose (1 with graphite)."], "members": [{"member": "Ni(CH2CHCH2)2", "note": "Any metal from the precursor by itself grows at this compound face's rates, though it would soon cover the face, so such growth may be false. The precursor's carbon has no sink in the model's main runs, so any that stays shuts the face, and limits the growth by assumption. A lack of deposition by the precursor alone, or a window's upper end, is therefore no sign that it's stable. In the other limit, if its carbon can also become graphite with no barrier, which may be too easy, the precursor alone first goes on depositing at 150 °C in rev-vdW-DF2. Only bare C atoms and chains become graphite, so any other fragments can jam the face, and delay that by over 100 K. At 375 to 400 °C in rev-vdW-DF2; 375 to 400 °C in optB88-vdW the cycles don't settle, but swing, and their mean is given. Such swings need the model's uniform layer, and may not be real. In rev-vdW-DF2 at 250 to 275 and 325 to 400 °C a dose converts or removes nearly all of the main solid in the one layer within reach, so with a deeper reach it might go on.", "rev-vdW-DF2": 0.0, "r²SCAN+rVV10": 125.0, "optB88-vdW": 0.0, "RPBE": 0.0}, {"member": "Ni(CH2CHCH2)Cp", "note": "The precursor's carbon has no sink in the model's main runs, so any that stays shuts the face, and limits the growth by assumption. A lack of deposition by the precursor alone, or a window's upper end, is therefore no sign that it's stable. In the other limit, if its carbon can also become graphite with no barrier, which may be too easy, the precursor alone first goes on depositing at 400 °C in rev-vdW-DF2. Only bare C atoms and chains become graphite, so any other fragments can jam the face, and delay that by over 100 K. Growth counts as self-limited at 525 to 600 °C in r²SCAN+rVV10, but may not be saturated, since at up to 100 K less the deposit rises steeply with a longer dose. At 200 °C in r²SCAN+rVV10 the cycles don't settle, but swing, and their mean is given. Such swings need the model's uniform layer, and may not be real.", "rev-vdW-DF2": 0.0, "r²SCAN+rVV10": 0.0, "optB88-vdW": 0.0, "RPBE": 0.0}, {"member": "Ni(CO)4", "note": "Any metal from the precursor by itself grows at this compound face's rates, though it would soon cover the face, so such growth may be false. The precursor's carbon has no sink in the model's main runs, so any that stays shuts the face, and limits the growth by assumption. A lack of deposition by the precursor alone, or a window's upper end, is therefore no sign that it's stable. In the other limit, if its carbon can also become graphite with no barrier, which may be too easy, the precursor alone first goes on depositing at 50 °C in rev-vdW-DF2. Only bare C atoms and chains become graphite, so any other fragments can jam the face, and delay that by over 100 K.", "rev-vdW-DF2": 0.0, "r²SCAN+rVV10": 0.0, "optB88-vdW": 0.0, "RPBE": 0.0}, {"member": "Ni(EtCp)2", "note": "Any metal from the precursor by itself grows at this compound face's rates, though it would soon cover the face, so such growth may be false. The precursor's carbon has no sink in the model's main runs, so any that stays shuts the face, and limits the growth by assumption. A lack of deposition by the precursor alone, or a window's upper end, is therefore no sign that it's stable. In the other limit, if its carbon can also become graphite with no barrier, which may be too easy, the precursor alone first goes on depositing at 225 °C in rev-vdW-DF2. Only bare C atoms and chains become graphite, so any other fragments can jam the face, and delay that by over 100 K. At 350 °C in rev-vdW-DF2 the cycles don't settle, but swing, and their mean is given. Such swings need the model's uniform layer, and may not be real.", "rev-vdW-DF2": 0.0, "r²SCAN+rVV10": 0.0, "optB88-vdW": 0.0, "RPBE": 0.0}, {"member": "Ni(Me-amd)2", "note": "Any metal from the precursor by itself grows at this compound face's rates, though it would soon cover the face, so such growth may be false. As the precursor lands, a ligand already lets go of much of its hold on the metal, so its binding includes that, and its first barriers aren't those of the whole molecule. Whether a search finds such a form is partly chance, and can make similar precursors' binding differ by over 2 eV. The precursor's carbon has no sink in the model's main runs, so any that stays shuts the face, and limits the growth by assumption. A lack of deposition by the precursor alone, or a window's upper end, is therefore no sign that it's stable. In the other limit, if its carbon can also become graphite with no barrier, which may be too easy, the precursor alone first goes on depositing at 75 °C in rev-vdW-DF2. Only bare C atoms and chains become graphite, so any other fragments can jam the face, and delay that by over 100 K. At 300 °C in r²SCAN+rVV10 the cycles don't settle, but swing, and their mean is given. Such swings need the model's uniform layer, and may not be real. In rev-vdW-DF2 at 350 to 400 °C a dose converts or removes nearly all of the main solid in the one layer within reach, so with a deeper reach it might go on.", "rev-vdW-DF2": 0.0, "r²SCAN+rVV10": 0.0, "optB88-vdW": 0.0, "RPBE": 0.0}, {"member": "Ni(PF3)4", "rev-vdW-DF2": 0.0, "r²SCAN+rVV10": 0.0, "optB88-vdW": 0.0, "RPBE": 0.0}, {"member": "Ni(acac)2", "note": "The precursor's carbon has no sink in the model's main runs, so any that stays shuts the face, and limits the growth by assumption. A lack of deposition by the precursor alone, or a window's upper end, is therefore no sign that it's stable. In the other limit, if its carbon can also become graphite with no barrier, which may be too easy, the precursor alone still stops up to 650 °C in rev-vdW-DF2. Other residues, or fragments that don't reach bare C, can still shut the face, so that is no sign of stability either. Near or below the simulated amounts of O*, DFT's layers rebuild the face or react, so their saturation is unsure, and a real face may go on reacting.", "rev-vdW-DF2": 0.0, "r²SCAN+rVV10": 0.0, "optB88-vdW": 0.0, "RPBE": 0.0}, {"member": "Ni(dmap)2", "note": "Any metal from the precursor by itself grows at this compound face's rates, though it would soon cover the face, so such growth may be false. The precursor's carbon has no sink in the model's main runs, so any that stays shuts the face, and limits the growth by assumption. A lack of deposition by the precursor alone, or a window's upper end, is therefore no sign that it's stable. In the other limit, if its carbon can also become graphite with no barrier, which may be too easy, the precursor alone first goes on depositing at 75 °C in rev-vdW-DF2. Only bare C atoms and chains become graphite, so any other fragments can jam the face, and delay that by over 100 K. Growth counts as self-limited at 450 °C in r²SCAN+rVV10, but may not be saturated, since at up to 100 K less the deposit rises steeply with a longer dose. In rev-vdW-DF2 at 200 to 275, 325 to 350 and 400 °C a dose converts or removes nearly all of the main solid in the one layer within reach, so with a deeper reach it might go on. Near or below the simulated amounts of O*, DFT's layers rebuild the face or react, so their saturation is unsure, and a real face may go on reacting.", "rev-vdW-DF2": 0.0, "r²SCAN+rVV10": 0.0, "optB88-vdW": 0.0, "RPBE": 0.0}, {"member": "Ni(iPr-amd)2", "note": "As the precursor lands, a ligand already lets go of much of its hold on the metal, so its binding includes that, and its first barriers aren't those of the whole molecule. Whether a search finds such a form is partly chance, and can make similar precursors' binding differ by over 2 eV. The precursor's carbon has no sink in the model's main runs, so any that stays shuts the face, and limits the growth by assumption. A lack of deposition by the precursor alone, or a window's upper end, is therefore no sign that it's stable. In the other limit, if its carbon can also become graphite with no barrier, which may be too easy, the precursor alone first goes on depositing at 450 °C in rev-vdW-DF2. Only bare C atoms and chains become graphite, so any other fragments can jam the face, and delay that by over 100 K. At 300 to 350 °C in optB88-vdW the cycles don't settle, but swing, and their mean is given. Such swings need the model's uniform layer, and may not be real. In rev-vdW-DF2 at 300 to 400 °C a dose converts or removes nearly all of the main solid in the one layer within reach, so with a deeper reach it might go on.", "rev-vdW-DF2": 0.0, "r²SCAN+rVV10": 50.0, "optB88-vdW": 0.0, "RPBE": 0.0}, {"member": "Ni(iPr-dad)2", "note": "With shared crowding, 25 K. The precursor's carbon has no sink in the model's main runs, so any that stays shuts the face, and limits the growth by assumption. A lack of deposition by the precursor alone, or a window's upper end, is therefore no sign that it's stable. In the other limit, if its carbon can also become graphite with no barrier, which may be too easy, the precursor alone first goes on depositing at 500 °C in rev-vdW-DF2. Only bare C atoms and chains become graphite, so any other fragments can jam the face, and delay that by over 100 K. In rev-vdW-DF2 at 375 °C a dose converts or removes nearly all of the main solid in the one layer within reach, so with a deeper reach it might go on.", "rev-vdW-DF2": 0.0, "optB88-vdW": 0.0, "RPBE": 0.0}, {"member": "Ni(tmeda)Cl2", "note": "The precursor's carbon has no sink in the model's main runs, so any that stays shuts the face, and limits the growth by assumption. A lack of deposition by the precursor alone, or a window's upper end, is therefore no sign that it's stable. In the other limit, if its carbon can also become graphite with no barrier, which may be too easy, the precursor alone first goes on depositing at 425 °C in rev-vdW-DF2. Only bare C atoms and chains become graphite, so any other fragments can jam the face, and delay that by over 100 K. Each functional takes free Ni(tmeda)Cl2 at its own lowest spin, with 0 unpaired electrons in rev-vdW-DF2, but 2 in r²SCAN+rVV10 and 2 in RPBE. On the face they all began from rev-vdW-DF2's spin, so one that favours another may bind it too weakly, by up to several tenths of an eV. At 375 °C in r²SCAN+rVV10; 325 to 350 °C in optB88-vdW the cycles don't settle, but swing, and their mean is given. Such swings need the model's uniform layer, and may not be real. In rev-vdW-DF2 at 350 to 400 °C a dose converts or removes nearly all of the main solid in the one layer within reach, so with a deeper reach it might go on.", "rev-vdW-DF2": 0.0, "r²SCAN+rVV10": 0.0, "optB88-vdW": 0.0, "RPBE": 0.0}, {"member": "NiCl2", "note": "For this halide the functionals may err downhill. rev-vdW-DF2's enthalpy of NiCl2(g) → Ni(s) + Cl2(g) at 25 °C is 0.29 eV, 63% under CCSD(T)'s 0.78 (which uses the metal's measured sublimation), and optB88-vdW's is near it. So their growth, above all by the precursor alone, may be false or begin too cold. Any metal from the precursor by itself grows at this compound face's rates, though it would soon cover the face, so such growth may be false. In rev-vdW-DF2 NiCl2's dose is over 10,000 times its vapour pressure at 50 to 275 °C, so it would probably just condense there. The model doesn't let it, so any growth there may be false. At 125 and 175 to 200 °C in r²SCAN+rVV10; 100 °C in optB88-vdW the cycles don't settle, but swing, and their mean is given. Such swings need the model's uniform layer, and may not be real. In rev-vdW-DF2 at 150 and 200 to 400 °C a dose converts or removes nearly all of the main solid in the one layer within reach, so with a deeper reach it might go on.", "rev-vdW-DF2": 0.0, "optB88-vdW": 0.0, "RPBE": 0.0}, {"member": "NiCp(NO)", "note": "The precursor's carbon has no sink in the model's main runs, so any that stays shuts the face, and limits the growth by assumption. A lack of deposition by the precursor alone, or a window's upper end, is therefore no sign that it's stable. In the other limit, if its carbon can also become graphite with no barrier, which may be too easy, the precursor alone still stops up to 650 °C in rev-vdW-DF2. Other residues, or fragments that don't reach bare C, can still shut the face, so that is no sign of stability either. Near or below the simulated amounts of O*, DFT's layers rebuild the face or react, so their saturation is unsure, and a real face may go on reacting.", "rev-vdW-DF2": 0.0, "r²SCAN+rVV10": 0.0, "optB88-vdW": 0.0, "RPBE": 0.0}]}]}